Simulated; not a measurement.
{"subject": "Segregation of Pd to the Σ3 (110) twist boundary of Mo (bcc)", "series": ["Guests at the Σ3 (110) twist boundary of Mo (bcc), in which the guest changes", "Pd at the grain boundaries of Mo (bcc), in which the boundary changes", "Pd at the Σ3 (110) twist boundary of bcc metals, in which the host changes"], "method": "Plane-wave PAW r²SCAN, at a cutoff of 450 eV, with no spin–orbit coupling, zero-point energy or entropy. The periodic cell has 156 sites and one guest for every 0.84 nm² of the boundary, 9.5 Å from its images. Its size is fixed, and its second boundary, whose atoms are held, is 15.6 Å away. The learned potential PET-MAD proposed forms at the boundary from 27 starts. r²SCAN relaxed 7 of those forms, mostly the likeliest to be lowest. The perfect crystal, in a cell of 128 sites, was searched likewise. The starts had the guest both on sites and in holes, and an atom that it replaces goes to the perfect crystal. The boundary has more symmetry than the whole cell, so some of the forms that were relaxed may be near copies. Only the lowest of any that match is listed. A guest beside a vacancy wasn't tried, and a large one may lie lower there. Relaxations ran to 0.015 eV/Å, looser than the program's default, on 4 k-points with a Gaussian smearing of 0.25 eV. Each energy is a single point on 23 k-points, at a smearing of 0.15 eV, with a search for lower electronic states, extrapolated to no smearing. In those the program solves a few k-points and interpolates to the rest, which isn't its default, and the search's trials take a coarser mesh. The other cells' meshes are about as dense. The other methods are such single points on r²SCAN's lowest structures, scaled to their own volume of Mo: PBEsol (360 eV, lengths × 0.9932) and RPBE (360 eV, lengths × 1.008). Neighbours are an element's atoms up to 1.25 times as far as its nearest. A segregation energy is a form's energy less that of the guest's lowest form in the perfect crystal, so a negative one means that the boundary binds it. Whether the guest would dissolve or precipitate isn't tested.", "known_errors": "In our tests on 14 cases in metals, twice the area moved the lowest segregation energy by 0.04 eV on average (6% of the mean size, and at most 0.20 eV), and the change in the work of separation by 0.05 eV on average (5% of the mean size, and at most 0.39 eV). Harder searches on other potentials found a form over 0.05 eV lower, in the bulk or at the boundary, in none of 40 random cases, and on the faces in 1 of 40.", "lab_check": "This sort missed its lab check, of segregation energies in metals. Differences between guests' enthalpies in one metal were off by 0.43 eV, or 139% of their measured size. The median of three of our higher-energy boundaries stood for a polycrystal. Ours is the lowest site's energy at 0 K, while a measurement is made hot, and averages over many sites.", "clean_boundary": {"method": "r²SCAN", "crystal": "bcc", "sigma": 3, "disorientation_deg": 60.0, "energy_J_m2": 0.673, "excess_volume_A": 0.07, "work_of_separation_J_m2": 5.39, "roomiest_hole_radius_A": 1.93, "roomiest_hole_radius_in_the_bulk_A": 1.76, "repeat_in_coincidence_cells": 1, "found_by": "A search of 2,604 trials on interatomic potentials, ranked by the learned PET-MAD, varied the grains' slide, the boundary's number of atoms and its repeat, at the crystal's composition. r²SCAN relaxed the lowest candidates, and this is the lowest of those that ended soundly, or the simplest that ties with it."}, "in_the_perfect_crystal": [{"form": "in place of Mo", "r²SCAN": {"site_without_the_guest": {"neighbours": "14 Mo at a mean 2.91 Å", "Voronoi_volume_A3": 15.6}, "guest_to_neighbours_A": {"Mo": [2.78, 2.78, 2.78, 2.78, 2.78, 2.78, 2.78, 2.78, 3.1, 3.1, 3.1, 3.1, 3.1, 3.11]}, "guest_Voronoi_volume_A3": 16.1, "largest_move_of_the_host_A": 0.05, "guest_Bader_charge_e": -0.88}}], "at_the_boundary": [{"form": "in place of Mo, 1.2 Å from the plane", "r²SCAN": {"site_without_the_guest": {"neighbours": "13 Mo at a mean 2.89 Å", "Voronoi_volume_A3": 15.8}, "guest_to_neighbours_A": {"Mo": [2.69, 2.71, 2.73, 2.75, 2.75, 2.8, 2.84, 2.85, 3.03, 3.07, 3.1, 3.11, 3.12]}, "guest_Voronoi_volume_A3": 16.1, "largest_move_of_the_host_A": 0.09, "guest_Bader_charge_e": -0.88, "segregation_energy_eV": -0.47}}, {"form": "in place of Mo, 1.1 Å from the plane (the roomiest site)", "r²SCAN": {"site_without_the_guest": {"neighbours": "14 Mo at a mean 2.93 Å", "Voronoi_volume_A3": 16.1}, "guest_to_neighbours_A": {"Mo": [2.74, 2.76, 2.79, 2.79, 2.79, 2.8, 2.8, 2.81, 3.08, 3.1, 3.14, 3.15, 3.17, 3.2]}, "guest_Voronoi_volume_A3": 16.4, "largest_move_of_the_host_A": 0.08, "guest_Bader_charge_e": -0.88, "segregation_energy_eV": -0.34}}, {"form": "in place of Mo, 3.4 Å from the plane (the tightest site)", "r²SCAN": {"site_without_the_guest": {"neighbours": "14 Mo at a mean 2.90 Å", "Voronoi_volume_A3": 15.5}, "guest_to_neighbours_A": {"Mo": [2.76, 2.77, 2.77, 2.77, 2.78, 2.78, 2.78, 2.78, 3.05, 3.05, 3.09, 3.1, 3.12, 3.13]}, "guest_Voronoi_volume_A3": 15.9, "largest_move_of_the_host_A": 0.09, "guest_Bader_charge_e": -0.86, "segregation_energy_eV": 0.03}}], "lowest_form": {"segregation_energy_eV": {"r²SCAN": -0.47, "PBEsol": -0.44, "RPBE": -0.42}, "agreement": "The methods agree on the sign. In r²SCAN, PBEsol and RPBE the boundary binds the guest. They span 0.05 eV, or 11% of the largest."}, "cohesion": {"method": "The cell is parted at the weakest cut that was found for the clean boundary (others may be as weak) by 13 Å of vacuum, with a dipole correction, and relaxed. The change in the work of separation is the guest's energy on the faces less that in its lowest form at the boundary (Rice and Wang's measure), so a positive one strengthens it and a negative one embrittles it. This is ideal brittle parting, with no plasticity, and it matters only as far as the guest gathers there. r²SCAN relaxed 2 of the potential's forms on the faces.", "lab_check": "This sort passed its lab check, of the sign of a guest's effect on cohesion in metals. Most of those measurements are loose, and the size of the change is unchecked.", "with_the_guest_in_its_lowest_form_on_or_just_under_either_face": {"form": "added, 2.0 Å beyond the outermost plane of a face", "r²SCAN": {"guest_to_neighbours_A": {"Mo": [2.55, 2.55, 2.92, 2.92]}, "largest_move_of_the_host_A": 0.08, "guest_Bader_charge_e": -0.56, "change_in_work_function_eV": -0.23, "segregation_energy_eV": -1.32}, "change_in_work_of_separation_eV_per_guest": {"r²SCAN": -0.86, "PBEsol": -0.67, "RPBE": -1.03}, "at_this_coverage": {"r²SCAN": {"J_m2": -0.16, "percent_of_the_clean_work": -3.0}}, "agreement": "The methods agree on the sign. In r²SCAN, PBEsol and RPBE it lowers the work of separation of the boundary. They span 0.36 eV, or 35% of the largest."}, "with_the_guest_left_where_that_cut_finds_it": {"form": "in place of Mo, in the outermost plane of a face", "r²SCAN": {"site_without_the_guest": {"neighbours": "10 Mo at a mean 2.87 Å"}, "guest_to_neighbours_A": {"Mo": [2.73, 2.73, 2.81, 2.81, 2.82, 2.82, 3.07, 3.07, 3.14, 3.14]}, "largest_move_of_the_host_A": 0.1, "guest_Bader_charge_e": -0.82, "change_in_work_function_eV": 0.0, "segregation_energy_eV": -1.22}, "change_in_work_of_separation_eV_per_guest": {"r²SCAN": -0.76, "PBEsol": -0.72, "RPBE": -0.8}, "at_this_coverage": {"r²SCAN": {"J_m2": -0.14, "percent_of_the_clean_work": -2.7}}, "agreement": "The methods agree on the sign. In r²SCAN, PBEsol and RPBE it lowers the work of this parting, which isn't the easiest. They span 0.08 eV, or 10% of the largest."}}, "structure": {"about": "The lowest form at the boundary, relaxed in r²SCAN, in Å, from the guest outwards. The boundary is normal to z.", "cell": [[7.718, 5.457, 0.0], [-7.718, 5.457, 0.0], [-1.294, -1.03, 29.101]], "atoms": "Pd 0.00 0.00 0.00; Mo -1.33 0.15 -2.34; Mo 2.56 -0.88 -0.02; Mo -1.36 -0.86 2.21; Mo -0.04 -2.75 0.00; Mo 1.27 0.99 2.23; Mo -0.04 2.80 -0.02; Mo -2.65 1.03 -0.12; Mo 1.24 1.08 -2.33; Mo 1.23 -1.73 2.17; Mo 1.22 -1.68 -2.26; Mo 2.49 1.85 -0.02; Mo -2.58 -1.73 -0.07; Mo -1.31 1.85 2.14; Mo -1.35 -2.60 -2.38; Mo -1.34 2.88 -2.38; Mo 2.50 -3.57 0.00; Mo -1.33 -3.58 2.19; Mo 3.82 0.05 2.18; Mo -0.05 0.06 4.40; Mo 1.24 3.69 2.18; Mo -3.90 0.05 2.18; Mo 3.83 -0.73 -2.37; Mo 1.25 3.78 -2.32; Mo -3.88 -0.73 -2.39; Mo -0.06 -0.75 -4.56; Mo 3.82 2.01 -2.37; Mo -0.04 1.97 -4.56; Mo -3.90 2.00 -2.37; Mo 1.25 -4.41 -2.32; Mo -0.04 -2.67 4.40; Mo 3.82 -2.68 2.18; Mo 2.54 -0.85 4.41; Mo 1.25 -4.50 2.19; Mo 5.10 0.99 -0.08; Mo -3.90 -2.67 2.17; Mo 2.52 0.15 -4.56; Mo -2.62 0.97 4.40; Mo -0.05 2.79 4.40; Mo -5.19 -0.85 -0.03; Mo -2.62 1.08 -4.59; Mo 5.12 -1.75 -0.07; Mo -0.04 -5.42 -0.02; Mo -2.62 -1.76 4.41; Mo 2.54 1.89 4.41; Mo -2.61 -1.65 -4.58; Mo -0.04 -3.47 -4.57; Mo 2.52 -2.57 -4.56; Mo 2.53 2.89 -4.58; Mo 2.53 -3.56 4.39; Mo -0.05 4.71 -4.58; Mo 6.38 -0.85 2.18; Mo 5.10 0.97 4.40; Mo 6.38 0.15 -2.37; Mo -1.33 -0.85 6.63; Mo 1.24 0.98 6.63; Mo -5.18 -0.85 4.40; Mo -5.19 0.16 -4.57; Mo -1.33 0.15 -6.80; Mo 5.09 1.07 -4.59; Mo 5.11 -1.77 4.39; Mo -0.04 -5.40 4.40; Mo 1.24 -1.75 6.63; Mo 1.24 1.06 -6.79; Mo -1.33 1.88 6.63; Mo 5.09 -1.66 -4.58; Mo 1.24 -1.66 -6.79; Mo -1.33 -2.57 -6.80; Mo -1.33 2.88 -6.80; Mo 3.82 0.06 6.63; Mo -1.33 -3.58 6.64; Mo -3.90 0.07 6.64; Mo 1.24 3.71 6.63; Mo 3.81 -0.75 -6.80; Mo -3.90 -0.75 -6.80; Mo 1.24 3.79 -6.79; Mo 3.81 1.98 -6.79; Mo -3.91 1.98 -6.80; Mo 1.25 -4.48 6.63; Mo 3.82 -2.66 6.64; Mo -3.90 -2.66 6.64; Mo 1.24 -4.39 -6.79; Mo -0.05 0.07 8.85; Mo -0.04 -0.76 -9.03; Mo -0.04 -2.66 8.84; Mo -0.04 1.97 -9.03; Mo 6.38 -0.85 6.63; Mo 2.53 -0.84 8.86; Mo -0.05 2.80 8.84; Mo -2.62 0.98 8.86; Mo 6.39 0.15 -6.80; Mo 2.53 0.15 -9.03; Mo -2.62 -1.75 8.86; Mo 2.53 1.89 8.86; Mo -2.62 1.06 -9.03; Mo -2.62 -1.67 -9.03; Mo -0.04 -3.49 -9.03; Mo 2.53 -2.58 -9.03; Mo 2.53 2.88 -9.03; Mo 2.53 -3.57 8.86; Mo -0.04 4.70 -9.03; Mo 5.10 0.98 8.86; Mo -5.19 -0.84 8.86; Mo -0.04 -5.39 8.85; Mo 5.10 -1.75 8.86; Mo -5.19 0.15 -9.03; Mo 5.10 1.06 -9.03; Mo 5.10 -1.67 -9.03; Mo 1.24 1.00 11.05; Mo -1.32 -0.84 11.06; Mo 1.24 -1.73 11.05; Mo -1.32 1.89 11.06; Mo -1.32 0.14 -11.26; Mo 1.25 1.06 -11.26; Mo 1.25 -1.67 -11.26; Mo -1.33 -2.58 -11.26; Mo -1.32 -3.57 11.06; Mo -1.33 2.87 -11.26; Mo 1.24 3.73 11.05; Mo 3.82 0.06 11.12; Mo -3.90 0.06 11.12; Mo 3.82 -0.76 -11.26; Mo -3.90 -0.76 -11.26; Mo 1.25 3.78 -11.26; Mo 1.24 -4.46 11.05; Mo 3.82 1.97 -11.26; Mo 3.82 -2.67 11.12; Mo -3.90 1.97 -11.26; Mo -3.90 -2.67 11.12; Mo 1.25 -4.40 -11.26; Mo 6.40 -0.84 11.06; Mo 6.39 0.14 -11.26; Mo -0.04 0.03 13.35; Mo -0.04 -0.76 -13.49; Mo -0.04 -2.70 13.35; Mo -0.04 1.96 -13.49; Mo -0.04 2.76 13.35; Mo 2.54 0.94 13.42; Mo -2.63 -0.91 13.42; Mo 2.53 0.14 -13.49; Mo -2.61 1.05 -13.47; Mo 2.54 -1.79 13.42; Mo -2.63 1.82 13.42; Mo -2.61 -1.68 -13.47; Mo -0.04 -3.49 -13.49; Mo 2.53 -2.59 -13.49; Mo 2.53 2.87 -13.49; Mo -2.63 -3.64 13.42; Mo -0.04 4.69 -13.49; Mo 5.09 -0.91 13.42; Mo -0.04 -5.43 13.35; Mo -5.18 0.94 13.42; Mo 5.11 1.05 -13.47; Mo -5.18 0.14 -13.49; Mo -5.18 -1.79 13.42; Mo 5.11 -1.68 -13.47"}, "run_times": ["relaxations with the learned potential PET-MAD, which propose the guest's sites, 3 runs (128 to 156 atoms): 90 to 129 s each on 16 vCPUs (AMD EPYC).", "r²SCAN relaxation, 13 runs (128 to 156 atoms): 177 to 1,278 s each on 8 vCPUs (AMD EPYC, Intel Xeon).", "r²SCAN single point, with a search for lower electronic states, in the DFT code, 3 runs (128 to 156 atoms): 340 to 2,015 s each on 16 vCPUs (AMD EPYC, Intel Xeon).", "PBEsol stresses of the perfect crystal, for its lattice, in the DFT code (1 atoms): 5 s on 16 vCPUs (AMD EPYC).", "PBEsol single point, with a search for lower electronic states, in the DFT code, 2 runs (128 to 156 atoms): 266 to 802 s each on 16 vCPUs (Intel Xeon).", "PBEsol single point, with a search for lower electronic states, in the DFT code (128 atoms): 25 s on one H200.", "RPBE stresses of the perfect crystal, for its lattice, in the DFT code (1 atoms): 4 s on 16 vCPUs (AMD EPYC).", "RPBE single point, with a search for lower electronic states, in the DFT code, 2 runs (128 to 156 atoms): 172 to 552 s each on 16 vCPUs (AMD EPYC).", "RPBE single point, with a search for lower electronic states, in the DFT code (128 atoms): 15 s on one H200.", "r²SCAN single point, with a search for lower electronic states, in the DFT code, 9 runs (156 to 157 atoms): 57 to 95 s each on one H100.", "PBEsol single point, with a search for lower electronic states, in the DFT code, 4 runs (156 to 157 atoms): 27 to 44 s each on one H100.", "RPBE single point, with a search for lower electronic states, in the DFT code, 4 runs (156 to 157 atoms): 27 to 38 s each on one H100.", "r²SCAN relaxation (156 atoms): 14 s on one H200.", "r²SCAN relaxation, 3 runs (156 to 157 atoms): 19 to 24 s each on one H100.", "r²SCAN single point, with a search for lower electronic states, in the DFT code (156 atoms): 82 s on one H200."]}